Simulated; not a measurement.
{"formula": "Rb4CeO4", "space_group": "P-1", "property": "orbital make-up of the electronic states", "method": {"name": "r²SCAN, with Löwdin's projections of the states", "program": "our DFT code", "known_error": "In our tests on 61 crystals, our DFT code and VASP agreed within 0.05 eV on a centre and 1 point on a share nine times in ten, but another choice of orbitals often changes a share by 10 to 60% of itself, and typically moves a centre by 0.1 eV, or by 0.3 for an early metal's d and 0.7 for a metal's p."}, "notes": ["Our DFT code projects the states on free atoms' orbitals, made orthogonal by Löwdin's method, and our own script averages over energy, so counts and shares are approximate.", "A shell's centre is the mean energy of the middle 80% of its filled states, over all its element's atoms, and its marks are the means around their 10% and 90% points. Its count includes its share of the bonds, so a formally empty shell has one too.", "What a shell has below the lowest energy that is counted, as in the 2s bands of N, O and F, is left out, so its count can be short.", "Energies are from the valence-band top, and states are counted down to −12 eV, or −17 for Rb 4p. A shell may have gaps between its marks, so its centre is a mean and needn't be a level. Weight in a distant band can pull a mark far out, and the centre too.", "The shares of the highest filled and the lowest empty state are means over any states that are degenerate with them. Those within 0.3 eV can differ, since a flatter band nearby can outweigh that state.", "The rest of the states lies in shells that aren't named, such as most elements' outer s, or in no orbital, as between the atoms. At the lowest empty state it is so large that the named shells are a poor description. Most metals' empty p shells aren't projected on, so their neighbours' counts and shares take in part of that weight.", "The d shell of Ce is wide enough to take in part of the neighbours' states, so its weight in the filled states can be too high.", "These states are calculated without spin–orbit coupling, which would split Ce 4f and Rb 4p.", "The remaining notes are on the crystal's structure and ground state.", "The gap in r²SCAN is typically 20 to 30% too narrow, by our tests."], "caution": "The crystal's structure or ground state is in some doubt; see the notes after the results.", "structure": {"cell": {"a": 6.949, "b": 6.97, "c": 10.454, "alpha": 79.36, "beta": 71.59, "gamma": 67.11}, "sites": [["Rb", "2i", 0.0119, 0.2724, 0.4419], ["Rb", "2i", 0.0953, 0.7334, 0.1784], ["Rb", "2i", 0.2544, 0.2342, 0.0234], ["Rb", "2i", 0.4587, 0.2226, 0.6117], ["Ce", "2i", 0.3473, 0.7155, 0.7592], ["O", "2i", 0.1542, 0.5254, 0.8056], ["O", "2i", 0.2039, 0.9649, 0.6288], ["O", "2i", 0.3421, 0.4619, 0.3614], ["O", "2i", 0.3465, 0.8503, 0.9239]], "relaxed_in": "r²SCAN", "starting_structure": "a guess, made by putting other elements into another crystal's structure, and relaxing or resizing it with learned potentials"}, "values": {"filled_shells": {"Rb 4p": {"electrons_per_atom": 5.9, "centre_eV": -10.42, "lower_mark_eV": -10.8, "upper_mark_eV": -10.1}, "Ce 5d": {"electrons_per_atom": 1.8, "centre_eV": -1.72, "lower_mark_eV": -2.7, "upper_mark_eV": -1.5}, "Ce 4f": {"electrons_per_atom": 0.9, "centre_eV": -1.12, "lower_mark_eV": -1.7, "upper_mark_eV": -0.8}, "O 2p": {"electrons_per_atom": 5.0, "centre_eV": -1.12, "lower_mark_eV": -1.8, "upper_mark_eV": -0.2}}, "shares_within_0.3_eV_of_the_valence_band_top_percent": {"O 2p": 89, "Ce 4f": 1, "Ce 5d": 1, "the rest": 10}, "shares_within_0.3_eV_of_the_conduction_band_bottom_percent": {"Ce 4f": 91, "Ce 5d": 4, "O 2p": 1, "the rest": 4}, "shares_of_the_highest_filled_state_percent": {"O 2p": 89, "Ce 4f": 1, "Ce 5d": 1, "the rest": 10}, "shares_of_the_lowest_empty_state_percent": {"Ce 4f": 37, "O 2p": 6, "Ce 5d": 1, "the rest": 57}}, "ground_state": {"method": "r²SCAN", "program": "our DFT code", "energy_above_hull_meV_per_atom": 0, "magnetic_order": "none"}, "notes_on_the_results": {"notes": ["The highest energy at which Rb 4p holds most of the states is −9.98 eV, and the next band begins 7.95 eV above that.", "The remaining notes are on the crystal's structure and ground state.", "Learned potentials relaxed some other structures of this formula and put them higher, and DFT didn't calculate them, so one may still be lower."]}, "run_times": {"this_property": ["Our DFT code, r²SCAN single point with density of states (18 atoms, 48 k-points, 486-point k-mesh for the density of states): 50 s on 16 vCPUs (AMD EPYC)."]}}